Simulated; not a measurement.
{"formula": "MnTi4Te8", "space_group": "C2/m", "property": "plasma frequency and Fermi velocity", "method": {"name": "r²SCAN+rVV10", "program": "The DFT code and BoltzTraP2 26.3.1", "known_error": "In our tests on 28 metals, its plasma frequencies missed the measured ones by 13% in the median and were mostly too high, most of all in the magnets Fe and FeSn, at 1.7 and 2.6 times the measured."}, "notes": ["BoltzTraP2 interpolated the bands from 10422 irreducible k-points. The sums over the Fermi surface are at 300 K, without spin–orbit coupling. The plasma frequency is Drude's, unscreened. All electrons are taken to have one mean free path λ, which isn't calculated. Correlations that make electrons heavier are left out.", "These are the figures of the magnetic order that is given, and can change much with that order.", "The remaining notes are on the crystal's structure and ground state.", "r²SCAN+rVV10 can give a metal moments that are too large, or that the real one lacks, and can choose the wrong order."], "values": {"plasma_frequency_eV": 1.59, "rms_fermi_velocity_1e5_m_per_s": 2.37, "resistivity_times_mean_free_path_1e-16_ohm_m2": 52.7, "lowest_plasma_frequency_eV": 1.03, "highest_plasma_frequency_eV": 1.83, "resistivity_times_mean_free_path_along_best_axis_1e-16_ohm_m2": 41.9, "resistivity_times_mean_free_path_along_worst_axis_1e-16_ohm_m2": 105, "spin_polarisation_of_current_percent": -24}, "structure": {"cell": {"a": 13.088, "b": 7.751, "c": 9.302, "beta": 134.12}, "sites": [["Mn", "2a", 0, 0, 0], ["Ti", "4h", 0, 0.2698, 0.5], ["Ti", "4i", 0.2527, 0, 0.0111], ["Te", "4i", 0.0398, 0, 0.3381], ["Te", "4i", 0.4536, 0, 0.6712], ["Te", "8j", 0.2084, 0.2557, 0.1719]], "relaxed_in": "r²SCAN+rVV10", "starting_structure": "a guess, made by putting other elements into another crystal's structure, and relaxing or resizing it with learned potentials"}, "ground_state": {"method": "r²SCAN+rVV10", "program": "dft", "energy_above_hull_meV_per_atom": 3, "magnetic_order": "ferrimagnetic"}, "notes_on_the_results": {"notes": ["The plasma frequency is 1.83 eV normal to the ab plane, 1.78 along b and 1.03 along a, with a root mean square of 1.59.", "The resistivity times λ is 41.9 × 10⁻¹⁶ Ω m² along b, 42.6 at 2° from the normal to the ab plane and 105 at 2° from a, with a harmonic mean of 52.7.", "The mean plasma frequency is 0.98 eV for the majority spin and 1.25 eV for the minority spin, which add in squares. In these sums the two spins have 0.10 and 0.35 states per eV and atom, with root-mean-square velocities of 3.16 and 2.11 × 10⁵ m/s. With one relaxation time, the current's spin polarisation is 24%, in favour of the minority spin."]}, "run_times": {"this_property": ["r²SCAN+rVV10 single point with band energies, 35 runs (13 atoms, 256 k-points, spin-polarised): from 28 s (bands at 68 k-points) to 4.3 min (bands at 613 k-points) on 16 vCPUs, summing to 66 min.", "BoltzTraP2, band interpolation and Boltzmann transport, 4 runs (13 atoms, 13 bands): from 3 s (68 irreducible k-points) to 9 s (1,305 irreducible k-points) on 4 vCPUs (Intel Xeon), summing to 23 s.", "BoltzTraP2, band interpolation and Boltzmann transport, 2 runs (13 atoms, 13 bands): 39 s (3,757 irreducible k-points) and 8.5 min (10,422 irreducible k-points) on 32 vCPUs (AMD EPYC).", "Together these used 23 vCPU-hours."]}}